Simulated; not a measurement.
{"formula": "La4MnSe7", "space_group": "Cm", "property": "surface energy and band edges", "of": {"face": "(1 0 -1)", "terminations": ["half a plane of Se, with Se at 0.19 Å and La at 1.03 Å beneath it as cut", "half a plane of Se, with Mn at 0.38 Å beneath it as cut"]}, "method": {"name": "r²SCAN+rVV10 on a slab", "program": "dft"}, "notes": ["The cut leaves half of one plane on each side, and a face that ends in a whole plane can have very different values.", "The cut breaks 9.9 La–Se (2.93 to 3.32 Å) and 3.8 Mn–Se (2.67 to 2.82 Å) bonds per nm², for the two new faces together.", "The slab's two sides differ, so its energy and stress are their means, and any pair of numbers is in the order of the terminations.", "The slab is bare and stoichiometric. A learned potential (PET-OMat) chose its cut.", "The remaining notes are on the crystal's structure and ground state.", "Without a U, the gap in r²SCAN+rVV10 of a compound with moments on an open d shell can be several times too narrow.", "r²SCAN+rVV10 can choose the wrong magnetic order, or give one to a crystal that really has none."], "caution": "Some of these results are doubtful; see the notes after them.", "values": {"mean_surface_energy_J_per_m2": null, "ionisation_energy_eV": null, "electron_affinity_eV": null}, "structure": {"cell": {"a": 13.618, "b": 4.175, "c": 12.253, "beta": 105.72}, "sites": [["La", "2a", 0, 0, 0], ["La", "2a", 0.1083, 0, 0.4507], ["La", "2a", 0.3104, 0, 0.2194], ["La", "2a", 0.6934, 0, 0.8046], ["Mn", "2a", 0.8775, 0, 0.5823], ["Se", "2a", 0.0307, 0, 0.7725], ["Se", "2a", 0.2762, 0, 0.6614], ["Se", "2a", 0.3365, 0, 0.962], ["Se", "2a", 0.4762, 0, 0.5039], ["Se", "2a", 0.6614, 0, 0.0636], ["Se", "2a", 0.7394, 0, 0.3757], ["Se", "2a", 0.9646, 0, 0.2251]], "relaxed_in": "r²SCAN+rVV10", "starting_structure": "a guess, made by putting other elements into another crystal's structure, and relaxing or resizing it with learned potentials", "slab": {"atoms": 96, "thickness_A": 20.5, "surface_cell": {"a": 8.35, "b": 16.2, "gamma": 104.9}}}, "ground_state": {"method": "r²SCAN+rVV10", "program": "dft", "energy_above_hull_meV_per_atom": 69, "magnetic_order": "antiferromagnetic"}, "notes_on_the_results": {"notes": ["As cut, the slab has an electric field inside, from a polar cut or from charge that passes between its sides, and it wasn't relaxed. Another termination of this face needn't have one. Such a field tilts a slab's levels, and makes its energy depend on its thickness. So its figures are unreliable, and none is given as a value."], "on_the_method": {"known_error": "None applies, since it gives no value."}}, "run_times": {"this_property": ["The learned potential PET-OMat, first guess at the structure, which DFT may not use (24 atoms): 11 s on 4 vCPUs (AMD EPYC).", "The learned potential PET-OMat, screening and relaxations of candidate slabs, 6 runs: from 12 s (at most 96 atoms) to 4.5 min (at most 96 atoms, 13 faces) on 16 vCPUs (Intel Xeon), summing to 11 min.", "r²SCAN+rVV10 single point, 17 runs (spin-polarised): from 13 s (24 atoms, 21 k-points) to 22 min (96 atoms, 9 k-points, cell with vacuum) on 16 vCPUs, summing to 78 min.", "r²SCAN+rVV10 single point, 7 runs (spin-polarised): from 3.9 min (24 atoms, 396 k-points) to 80 min (144 atoms, 18 k-points, cell with vacuum) on 32 vCPUs (Intel Xeon), summing to 2.5 h.", "r²SCAN+rVV10 relaxation in a fixed cell, 2 runs (2 k-points, spin-polarised, cell with vacuum): 4.5 min (120 atoms, 6 steps) and 9.0 min (192 atoms, 7 steps) on 32 vCPUs (Intel Xeon).", "r²SCAN+rVV10 relaxation in a fixed cell, 2 runs (2 k-points, spin-polarised, cell with vacuum): 5.8 min (96 atoms, 8 steps) and 17 min (144 atoms, 6 steps) on 16 vCPUs (Intel Xeon).", "r²SCAN+rVV10 single point with band energies (192 atoms, 2 k-points, bands at 10 k-points, spin-polarised, cell with vacuum): 51 min on 32 vCPUs (Intel Xeon).", "r²SCAN+rVV10 single point with band energies, 2 runs (spin-polarised): 28 s (24 atoms, 12 k-points, bands at 1 k-point) and 27 min (144 atoms, 3 k-points, bands at 10 k-points, cell with vacuum) on 16 vCPUs (Intel Xeon).", "HSE06 single point with band energies (24 atoms, 12 k-points, bands at 3 k-points, spin-polarised): 88 s on 32 vCPUs (Intel Xeon).", "PBEsol+U single point (24 atoms, 4 k-points, spin-polarised): 16 s on 4 vCPUs (AMD EPYC).", "HSE06 single point (24 atoms, 12 k-points, spin-polarised): 49 s on 32 vCPUs (AMD EPYC).", "Together these used 154 vCPU-hours.", "These runs were for 7 cuts of its faces together."]}}